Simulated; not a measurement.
{"material": "Fm-3m Cu(110) on F-43m CdS(110)", "family": "metals on semiconductors and insulators", "design": {"substrate": "CdS F-43m", "film": "Cu", "fit": 1}, "method": "One abrupt interface between two stoichiometric slabs in vacuum, at 0 K, with the film strained to the substrate. Indices are on the axes of each space group's standard setting. Each crystal was relaxed beforehand in r²SCAN+rVV10 in VASP. The learned potential PET-MAD ranked its faces and endings, and with D3 chose the arrangement, and but for magnetic metals and some other magnets set the film's thinning and inner displacements and each slab's far face, which DFT holds as they are. r²SCAN+rVV10 in our DFT code (PAW, 480 eV, dipole correction) relaxed up to 6 Å on each side of the interface, and the same atoms of each slab alone, for up to three pairs of endings. The values are those of the pair with the highest work of separation less the cost of its two cuts, which is the potential's less what the bare slabs gain in DFT. Band edges are those of the unstrained bulk crystals in HSE06, plus any spin–orbit shift from r²SCAN in VASP, lined up by the atoms' potentials in each slab's middle, and followed to the interface along any field there.", "check_against_measurements": {"summary": "The barriers were compared with published measurements on 249 pairs, whatever face was measured and with a pair's two barriers related by its measured gap, and were 0.45 eV off for electrons and 0.53 for holes (root mean square), with the largest misses on wide gaps. Their differences between two substrates under one metal beat predicting none, though for electrons only narrowly without the gaps of over 5 eV, but those between two metals on one substrate didn't: they were 0.44 eV off against 0.38, though 70% of those measured at 0.2 eV or more had the right sign. The works were compared with those of 62 pairs, mostly from liquid drops on ceramics or glass and then raised by 28% (the median by which the solid metals' calculated surface energies exceed their liquids' measured surface tensions), and were 0.76 J/m² too high on average, most of all on nitrides, SiC and diamond, and their differences were worse than predicting none (1.04 against 0.54 J/m²). The dipole is unchecked. Where two metals' barriers were calculated to differ by 0.65 eV or more, the measured difference was typically a third of that, so a ranking of metals is the calculation's, and may not hold in real contacts. The 25 electron barriers that were calculated at 0.6 eV or less, with 1.5 eV or more for holes, were 0.5 eV too low on average. About a fifth of the library was added after this comparison: most of its magnets, ordered alloys and semimetals, every crystal of over 24 atoms, and those with Pr, Nd or a noble gas. Eleven electron barriers with those metals, seven of them Cr's, were then 0.77 eV off, or 0.43 without Cr on BN, which was 2.2 eV too low. Three more were stopped unfinished.", "properties": {"electron barrier": {"bar": "missed, with an error in a change of substrate of 0.63 eV, against a bar of 0.40 and 1.31 for predicting no change", "least_change_taken_as_resolved": "0.65 eV"}, "hole barrier": {"bar": "missed, with an error in a change of substrate of 0.80 eV, against a bar of 0.40 and 1.71 for predicting no change", "least_change_taken_as_resolved": "0.8 eV"}}, "failed": {"a barrier's change between two metals on one substrate": "an error of 0.44 eV, against a bar of 0.40 and 0.38 for predicting no change", "work of separation": "an error in a change of 1.04 J/m², against a bar of 0.45 and 0.54 for predicting no change"}}, "known_limit": "Against measurements of liquid metals on crystals with a gap, this method's works of separation did worse than predicting no change. They are those of ideal, clean faces, and can be many times the measured ones, above all on diamond, SiC and nitrides. Our DFT code often warns that a k-mesh, which is shifted off Γ, lacks the crystal's symmetry. For 107 bulk crystals with that warning, the HSE06 gaps were within 0.1 eV of VASP's. Its effect on the slabs is untested.", "warnings": ["Nothing tests how far the two crystals would react in time, or whether this interface could be grown. Other faces, endings or oxygen contents can give very different values."], "caution": "Some of these results are doubtful; see the notes after them.", "substrate": {"formula": "CdS", "space_group": "F-43m", "lattice_lengths_A": [5.862, 5.862, 5.862], "face": "(110)", "cells_in_the_ending": 1, "outer_planes_before_relaxing": "CdS, CdS at 2.1 Å", "on_the_relaxed_bare_face": "each element's outermost atom lies at a depth of 0.0 Å for S and 0.7 Å for Cd", "hse06_gap_eV": 2.11, "r2scan_rvv10_gap_without_spin_orbit_coupling_eV": 1.5, "spin_orbit_coupling_included": true, "bare_ionisation_energy_eV": 6.69, "bare_electron_affinity_eV": 4.58}, "film": {"formula": "Cu", "space_group": "Fm-3m", "lattice_lengths_A": [3.569, 3.569, 3.569], "face": "(110)", "cells_in_the_ending": 1, "outer_planes_before_relaxing": "Cu, Cu at 1.3 Å, Cu at 2.5 Å", "note": "The lattice lengths are the unstrained crystal's, and the bare levels the strained film's.", "bare_work_function_eV": 4.53}, "fit": "8 cells of Cu(110) on 3 of CdS(110), with [001] along [1-1-2], in 72.9 Å² and 146 atoms; the film is strained by +0.6% and +0.6% in the plane and −0.2% along its normal", "values": {"electron_barrier_eV": 0.29, "hole_barrier_eV": 1.82, "work_of_separation_J_per_m2": 1.42, "shortest_distance_across_A": 2.23, "interface_dipole_eV": -0.34}, "standard_errors": {"electron_barrier_eV": 0.2, "hole_barrier_eV": 0.2, "interface_dipole_eV": 0.2}, "definitions": {"electron_barrier_eV": "The substrate's conduction edge less the Fermi level.", "hole_barrier_eV": "The Fermi level less the substrate's valence edge.", "work_of_separation_J_per_m2": "The energy to part the interface into two relaxed slabs, with the film still strained.", "shortest_distance_across_A": "The shortest distance between an atom of the substrate and one of the film.", "interface_dipole_eV": "How far joining raises the film's levels against the substrate's, from where a common vacuum level puts them.", "standard_errors": "Rough allowances for tied endings, a field in a slab, charge in r²SCAN's bands or a semimetal's gap on the k-mesh. They aren't statistical, and leave out the method's own error."}, "search": ["the learned potential PET-MAD, with D3's dispersion, relaxed 32 placings, and has a work of separation of 1.54 J/m² for this one", "CdS ends, before relaxing and in one cell of its face, in CdS, CdS at 2.1 Å"], "other_endings": [], "bonding": "shortest distance across 2.23 Å (Cu–S, the film's atom first); contacts within 1.17 times their covalent radii and 0.7 Å of both atoms' shortest: Cu–S 8.2 per nm² at 2.23–2.44 Å, Cu–Cd 15.1 per nm² at 2.53–2.90 Å", "structure": {"cell_A": [[4.145, 5.862, 0.0], [-8.29, 5.862, 0.0], [0.0, 0.0, 48.0]], "symbols": "Cd S Cd S Cd S Cd S Cd S Cd S Cd S Cd S Cd S Cd S Cd S Cd S Cd S Cd S Cd S Cd S Cd S Cd S Cd S Cd S Cd S Cd S Cd S Cd S Cd S Cd S Cd S Cd S Cd S Cd S Cd S Cd S Cd S Cu Cu Cu Cu Cu Cu Cu Cu Cu Cu Cu Cu Cu Cu Cu Cu Cu Cu Cu Cu Cu Cu Cu Cu Cu Cu Cu Cu Cu Cu Cu Cu Cu Cu Cu Cu Cu Cu Cu Cu Cu Cu Cu Cu Cu Cu Cu Cu Cu Cu Cu Cu Cu Cu Cu Cu Cu Cu Cu Cu Cu Cu Cu Cu Cu Cu Cu Cu Cu Cu Cu Cu Cu Cu Cu Cu Cu Cu Cu Cu", "substrate_atoms": 66, "positions_from_the_learned_potential_A": [[-4.14, 6.3, 7.8], [-2.06, 7.45, 7.15], [-2.07, 8.83, 9.25], [-4.14, 10.28, 9.42], [-4.14, 5.91, 11.48], [-2.07, 7.37, 11.39], [-2.07, 8.79, 13.49], [-4.15, 10.26, 13.49], [-4.15, 5.86, 15.56], [-2.07, 7.33, 15.56], [-2.07, 8.79, 17.64], [-4.15, 10.26, 17.64], [-4.15, 5.86, 19.71], [-2.07, 7.33, 19.71], [-2.07, 8.79, 21.78], [-4.15, 10.26, 21.78], [-4.14, 5.93, 23.79], [-2.07, 7.38, 23.89], [-2.09, 8.91, 25.94], [-4.23, 10.23, 26.02], [-3.8, 5.47, 28.13], [-1.95, 7.25, 27.87], [0.01, 0.44, 7.8], [-6.21, 7.45, 7.15], [2.08, 2.96, 9.25], [0.01, 4.42, 9.42], [0.0, 0.05, 11.48], [-6.21, 7.37, 11.39], [2.07, 2.93, 13.49], [0.0, 4.4, 13.49], [0.0, 0.0, 15.56], [-6.22, 7.33, 15.56], [2.07, 2.93, 17.64], [0.0, 4.4, 17.64], [0.0, 0.0, 19.71], [-6.22, 7.33, 19.71], [2.07, 2.93, 21.78], [0.0, 4.4, 21.78], [-4.17, 11.66, 23.9], [-6.26, 7.29, 23.85], [-6.18, 8.53, 26.03], [0.18, 4.35, 25.76], [3.28, 5.21, 28.27], [-5.93, 7.25, 28.24], [0.01, 6.3, 7.8], [-2.06, 1.59, 7.15], [-2.07, 2.96, 9.25], [-4.14, 4.42, 9.42], [0.0, 5.91, 11.48], [-2.07, 1.51, 11.39], [-2.07, 2.93, 13.49], [-4.15, 4.4, 13.49], [0.0, 5.86, 15.56], [-2.07, 1.47, 15.56], [-2.07, 2.93, 17.64], [-4.15, 4.4, 17.64], [0.0, 5.86, 19.71], [-2.07, 1.47, 19.71], [-2.07, 2.93, 21.78], [-4.15, 4.4, 21.78], [0.0, 5.94, 23.77], [-2.04, 1.47, 23.84], [-2.02, 3.14, 25.7], [-4.16, 4.46, 25.86], [0.29, 5.9, 27.66], [-2.18, 1.95, 27.92], [-5.26, 6.76, 40.85], [-5.26, 4.56, 39.73], [-5.26, 6.76, 38.43], [-5.26, 4.56, 37.2], [-5.26, 6.76, 35.97], [-5.26, 4.56, 34.74], [-5.26, 6.76, 33.5], [-5.28, 4.55, 32.3], [-5.19, 6.75, 31.03], [-5.33, 4.45, 29.9], [-3.19, 9.69, 40.85], [-3.19, 7.49, 39.73], [-3.19, 9.69, 38.43], [-3.19, 7.49, 37.2], [-3.19, 9.69, 35.97], [-3.19, 7.49, 34.72], [-3.19, 9.68, 33.5], [-3.17, 7.5, 32.23], [-3.24, 9.71, 30.99], [-3.11, 7.61, 29.79], [0.96, 2.36, 40.85], [-7.33, 6.02, 39.73], [0.96, 2.36, 38.43], [-7.33, 6.03, 37.2], [0.96, 2.37, 35.97], [-7.33, 6.02, 34.72], [0.96, 2.36, 33.52], [-7.32, 6.02, 32.24], [0.95, 2.37, 31.08], [-7.2, 6.11, 29.77], [3.03, 5.29, 40.85], [-5.26, 8.96, 39.73], [3.03, 5.29, 38.43], [-5.26, 8.96, 37.2], [3.03, 5.3, 35.97], [-5.26, 8.96, 34.73], [3.04, 5.29, 33.47], [-5.26, 8.96, 32.24], [3.07, 5.28, 30.92], [-5.33, 8.86, 29.74], [-1.12, 3.83, 40.85], [-1.12, 1.63, 39.73], [-1.11, 3.83, 38.43], [-1.12, 1.63, 37.2], [-1.12, 3.83, 35.97], [-1.12, 1.63, 34.72], [-1.11, 3.82, 33.49], [-1.11, 1.61, 32.23], [-1.1, 3.85, 30.99], [-1.02, 1.67, 29.8], [0.96, 6.76, 40.85], [0.96, 4.56, 39.73], [0.96, 6.76, 38.43], [0.96, 4.56, 37.2], [0.96, 6.76, 35.97], [0.96, 4.57, 34.73], [0.96, 6.76, 33.48], [0.98, 4.57, 32.27], [0.96, 6.75, 30.98], [0.96, 4.53, 29.84], [-3.19, 5.29, 40.85], [-3.19, 3.09, 39.73], [-3.19, 5.29, 38.43], [-3.19, 3.1, 37.2], [-3.19, 5.3, 35.97], [-3.18, 3.1, 34.71], [-3.19, 5.29, 33.47], [-3.17, 3.09, 32.2], [-3.21, 5.25, 30.93], [-3.18, 3.11, 29.65], [-1.12, 8.22, 40.85], [-1.12, 6.02, 39.73], [-1.11, 8.23, 38.43], [-1.12, 6.03, 37.2], [-1.12, 8.23, 35.97], [-1.12, 6.02, 34.72], [-1.11, 8.22, 33.51], [-1.12, 6.01, 32.24], [-1.08, 8.21, 31.06], [-1.15, 6.02, 29.81]], "relaxed_positions_A": [[-4.14, 6.3, 7.8], [-2.06, 7.45, 7.15], [-2.07, 8.83, 9.25], [-4.14, 10.28, 9.42], [-4.14, 5.91, 11.48], [-2.07, 7.37, 11.39], [-2.07, 8.79, 13.49], [-4.15, 10.26, 13.49], [-4.15, 5.86, 15.56], [-2.07, 7.33, 15.56], [-2.07, 8.79, 17.64], [-4.15, 10.26, 17.64], [-4.15, 5.86, 19.71], [-2.07, 7.33, 19.71], [-2.07, 8.79, 21.78], [-4.15, 10.26, 21.78], [-4.15, 5.94, 23.79], [-2.08, 7.39, 23.89], [-2.1, 8.89, 25.97], [-4.25, 10.23, 26.0], [-3.84, 5.46, 28.14], [-1.95, 7.21, 27.89], [0.01, 0.44, 7.8], [-6.21, 7.45, 7.15], [2.08, 2.96, 9.25], [0.01, 4.42, 9.42], [0.0, 0.05, 11.48], [-6.21, 7.37, 11.39], [2.07, 2.93, 13.49], [0.0, 4.4, 13.49], [0.0, 0.0, 15.56], [-6.22, 7.33, 15.56], [2.07, 2.93, 17.64], [0.0, 4.4, 17.64], [0.0, 0.0, 19.71], [-6.22, 7.33, 19.71], [2.07, 2.93, 21.78], [0.0, 4.4, 21.78], [-4.18, 11.66, 23.9], [-6.27, 7.28, 23.83], [-6.21, 8.54, 26.02], [0.15, 4.35, 25.71], [3.29, 5.19, 28.28], [-5.96, 7.27, 28.23], [0.01, 6.3, 7.8], [-2.06, 1.59, 7.15], [-2.07, 2.96, 9.25], [-4.14, 4.42, 9.42], [0.0, 5.91, 11.48], [-2.07, 1.51, 11.39], [-2.07, 2.93, 13.49], [-4.15, 4.4, 13.49], [0.0, 5.86, 15.56], [-2.07, 1.47, 15.56], [-2.07, 2.93, 17.64], [-4.15, 4.4, 17.64], [0.0, 5.86, 19.71], [-2.07, 1.47, 19.71], [-2.07, 2.93, 21.78], [-4.15, 4.4, 21.78], [-0.01, 5.96, 23.76], [-2.05, 1.48, 23.83], [-2.04, 3.14, 25.73], [-4.17, 4.46, 25.83], [0.28, 5.81, 27.7], [-2.2, 1.92, 27.93], [-5.25, 6.75, 40.94], [-5.25, 4.55, 39.81], [-5.25, 6.75, 38.52], [-5.25, 4.55, 37.29], [-5.25, 6.75, 36.06], [-5.25, 4.56, 34.81], [-5.25, 6.76, 33.55], [-5.28, 4.55, 32.33], [-5.18, 6.74, 31.08], [-5.3, 4.43, 29.94], [-3.18, 9.68, 40.94], [-3.18, 7.48, 39.81], [-3.18, 9.68, 38.52], [-3.18, 7.48, 37.29], [-3.18, 9.68, 36.06], [-3.18, 7.48, 34.79], [-3.19, 9.67, 33.55], [-3.16, 7.48, 32.26], [-3.22, 9.71, 31.02], [-3.1, 7.6, 29.81], [0.96, 2.35, 40.94], [-7.33, 6.02, 39.81], [0.97, 2.35, 38.52], [-7.33, 6.02, 37.29], [0.96, 2.36, 36.06], [-7.33, 6.02, 34.79], [0.96, 2.36, 33.56], [-7.31, 6.02, 32.28], [0.97, 2.36, 31.11], [-7.18, 6.11, 29.78], [3.04, 5.28, 40.94], [-5.25, 8.95, 39.81], [3.04, 5.28, 38.52], [-5.25, 8.95, 37.29], [3.04, 5.29, 36.06], [-5.25, 8.96, 34.79], [3.06, 5.29, 33.5], [-5.25, 8.95, 32.27], [3.08, 5.27, 30.95], [-5.32, 8.85, 29.75], [-1.11, 3.82, 40.94], [-1.11, 1.62, 39.81], [-1.11, 3.82, 38.52], [-1.11, 1.62, 37.29], [-1.11, 3.82, 36.06], [-1.11, 1.62, 34.79], [-1.11, 3.81, 33.53], [-1.11, 1.61, 32.25], [-1.09, 3.84, 31.03], [-1.01, 1.68, 29.8], [0.96, 6.75, 40.94], [0.96, 4.55, 39.81], [0.97, 6.75, 38.52], [0.96, 4.55, 37.29], [0.96, 6.75, 36.06], [0.97, 4.56, 34.8], [0.97, 6.75, 33.52], [0.99, 4.56, 32.3], [0.97, 6.75, 31.01], [0.97, 4.52, 29.86], [-3.18, 5.28, 40.94], [-3.18, 3.08, 39.81], [-3.18, 5.28, 38.52], [-3.18, 3.09, 37.29], [-3.18, 5.29, 36.06], [-3.18, 3.09, 34.78], [-3.19, 5.28, 33.5], [-3.17, 3.08, 32.24], [-3.21, 5.25, 30.96], [-3.15, 3.13, 29.66], [-1.11, 8.21, 40.94], [-1.11, 6.02, 39.81], [-1.11, 8.22, 38.52], [-1.11, 6.02, 37.29], [-1.11, 8.22, 36.06], [-1.1, 6.01, 34.79], [-1.1, 8.22, 33.56], [-1.12, 6.0, 32.29], [-1.07, 8.19, 31.1], [-1.14, 6.01, 29.84]], "largest_force_eV_per_A": 0.012}, "notes_on_the_results": {"warnings": ["The Fermi level has reached r²SCAN's own conduction band, whose carriers hold it back, so the barriers are less sure. The edges are read just behind the relaxed atoms."]}, "run_times": ["structure search with the learned potential PET-MAD and D3 (146 atoms): 212 s on 16 vCPUs (AMD EPYC).", "r²SCAN+rVV10 potentials and edges of a bulk crystal in our DFT code (2 atoms): 13 s on 16 vCPUs (Intel Xeon).", "HSE06 band edges of a bulk crystal in our DFT code (2 atoms): 7 s on 16 vCPUs (Intel Xeon).", "r²SCAN+rVV10 relaxation of a slab in our DFT code, 3 runs (66 to 146 atoms): 51 to 444 s each on 16 vCPUs (AMD EPYC).", "r²SCAN+rVV10 single point of a slab in our DFT code (146 atoms): 289 s on 60 vCPUs (AMD EPYC).", "r²SCAN+rVV10 single point of a slab in our DFT code, 2 runs (66 to 80 atoms): 105 to 209 s each on 16 vCPUs (AMD EPYC)."]}